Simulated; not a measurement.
{"property": "nucleation of a metal on a surface: a small cluster, flat against heaped", "metal": "Al", "atoms": 4, "substrate": "bare TiN(111), ending in Ti", "series": ["Al clusters on bare TiN(111), ending in Ti, by the number of atoms", "Clusters of 4 atoms on bare TiN(111), ending in Ti, by the metal", "Clusters of 4 Al atoms, by the substrate"], "slab": "The slab was cut from the bulk crystal, with 7 atomic layers, of which 4 are Ti. The lowest 3 are held at the bulk's places. A held layer of O covers its back. Its cell has 96 atoms. This slab's lowest state is magnetic in r²SCAN+rVV10, and more weakly so in RPBE, which wasn't checked against a measurement.", "method": "Plane-wave PAW DFT, with a dipole correction, a 3×3 k-mesh and 0.15 eV of Gaussian smearing, from which the energies are extrapolated to none. PBEsol (cutoff 510 eV) chose the structures. r²SCAN+rVV10 (570 eV) and RPBE (510 eV) relaxed those again wherever they give a value, with no wider search. All are on r²SCAN+rVV10's lattice. In the DFT code each final energy had a search for lower electronic states with collinear spins, which doesn't try every magnetic order. There is no spin–orbit, zero-point or thermal term, and no vibrations were calculated. The free atom is in each method's lowest state, which needn't be the real atom's.", "search": "The learned potentials PET-MAD-S v1.6.0 and PET-OMat-S v1.0.0 (with D3) and a third one relaxed 450 random, grown and altered starts, and any that split or came within 4.3 Å of its periodic image was dropped. PBEsol at 450 eV on a 2×2 k-mesh shifted off Γ began to relax 18 of their low structures, and went on with 5, of which 2 had the full settings. A potential also chose some of the relaxations' steps, but every structure here ends on DFT's own forces (at most 0.06 eV/Å, or 0.08 in the other relaxed methods).", "definitions": "A cluster is heaped if an atom sits on top of others, or stands over 1.2 Å above one and clearly further from the slab, so an upright one counts. Any other is called flat, and can be tilted, puckered or even three-dimensional. Either may be a saddle. One under which a bond of the slab has parted counts apart, as reacted. Reactions, alloying and defects weren't searched for. But for their difference, the energies are of the lower of flat and heaped, and a positive binding is a gain.", "known_errors": "This method missed our own marks against measurements. In r²SCAN+rVV10, dimers' binding on metals had a median error of 47% (0.09 eV; always guessing the measured median gives 34%), too strong in 6 of 14, with the right sign in 10 of 11 changes over 0.1 eV. Lone atoms' binding, nearly all on metals, had a median error of 26% (0.53 eV; always guessing the measured median gives 15%), too strong in 21 of 26, with the right sign in 48 of 62 changes over 0.1 eV. Whether the flat cluster of six is the lower gave the observed wetting in 50 of 59 pairs, and wrongly said 'wets' in 9 and 'does not wet' in 0, while guessing that metals alone are wetted gets 50. No nitride, silica or passivated face was among these. A search of twice the effort from another seed, on 25 random pairs of this sort, ended over 0.1 eV lower for 8 of 129 structures and as much higher for 1 (by at most 1.2 eV, or 11% of that one's binding against free atoms). It found 6 forms that the first hadn't, and missed 3. With a denser mesh (and a metal one layer thicker) or a wider sheet, the binding per atom of 12 clusters of four against free atoms moved by at most 0.09 eV (2%). Heaped less flat moved by at most 0.11 eV (10% of its mean size), but for one case whose new search missed the lowest heap, by 2.0 eV.", "doubts": ["Some of these results are doubtful; see the notes after them."], "energies_eV": {"heaped less flat, for the whole cluster (positive if flat is lower)": {"PBEsol": 1.55, "r²SCAN+rVV10": 1.46, "RPBE": 1.22}, "binding per atom, against lone adatoms": {"PBEsol": 0.46, "r²SCAN+rVV10": 0.44, "RPBE": 0.4}, "binding of the last atom, against a lone adatom": {"PBEsol": 0.51, "r²SCAN+rVV10": 0.49, "RPBE": 0.44}, "energy per atom over the bulk metal": {"PBEsol": -0.51, "r²SCAN+rVV10": -0.52, "RPBE": -0.47}, "binding per atom, against free atoms": {"PBEsol": 4.32, "r²SCAN+rVV10": 4.26, "RPBE": 3.63}, "binding against two clusters, of 2 and 2 atoms": {"PBEsol": 1.05, "r²SCAN+rVV10": 1.05, "RPBE": 0.92}}, "agreement_on_the_sign": {"heaped less flat, for the whole cluster (positive if flat is lower)": "all 3 methods agree", "binding per atom, against lone adatoms": "all 3 methods agree"}, "structures_in_PBEsol": {"surface_cell_ang": [[10.35, 0.0], [-5.17, 8.96]], "flat": {"shape": "planar", "raised_atoms": 0, "distances_between_neighbours_ang": [2.69, 2.69, 2.74, 2.75, 2.76], "each_atom's_nearest_in_the_slab_ang": ["Ti 2.71, Ti 2.76, Ti 2.83", "Ti 2.67, Ti 2.68, Ti 2.84", "Ti 2.71, Ti 2.78, Ti 2.82", "Ti 2.65, Ti 2.76, Ti 2.80"], "heights_over_the_clean_slab's_highest_atom_but_H_ang": [2.14, 2.11, 2.14, 2.1], "largest_move_of_a_slab_atom_but_H_ang": 0.1, "bader_charge_e": -1.67, "atoms'_Hirshfeld_moments_muB": [0.0, 0.0, 0.0, 0.0], "moment_of_the_cell_muB": 1.3, "work_function_eV": 4.38, "binding_within_the_cluster_lifted_off_and_frozen_eV": 6.66, "binding_of_that_frozen_cluster_to_the_slab_eV": 10.61, "distance_to_its_periodic_image_ang": 5.6, "atoms_from_its_middle_ang": ["Al -0.01 -1.38 0.01", "Al -2.33 -0.02 -0.01", "Al -0.02 1.37 0.02", "Al 2.37 0.02 -0.02"], "nearest_slab_atoms_ang": ["Ti 0.88 -0.02 -2.22", "Ti -1.68 1.48 -2.12", "Ti -1.68 -1.52 -2.12", "Ti 3.46 1.47 -2.11", "Ti 3.46 -1.50 -2.10", "Ti 0.92 2.95 -2.12", "Ti 0.91 -2.99 -2.12", "Ti -4.26 -0.02 -2.10"]}, "heaped": {"shape": "three-dimensional", "raised_atoms": 1, "distances_between_neighbours_ang": [2.55, 2.55, 2.55, 2.93, 2.94, 2.94], "each_atom's_nearest_in_the_slab_ang": ["Ti 2.64, Ti 2.74, Ti 3.00", "Ti 2.64, Ti 2.74, Ti 3.00", "Ti 2.64, Ti 2.74, Ti 3.00", "Ti 4.06"], "heights_over_the_clean_slab's_highest_atom_but_H_ang": [2.16, 2.16, 2.16, 4.06], "largest_move_of_a_slab_atom_but_H_ang": 0.08, "bader_charge_e": -1.2, "atoms'_Hirshfeld_moments_muB": [0.0, 0.0, 0.0, 0.0], "moment_of_the_cell_muB": 2.7, "work_function_eV": 4.5, "binding_within_the_cluster_lifted_off_and_frozen_eV": 6.54, "binding_of_that_frozen_cluster_to_the_slab_eV": 9.19, "distance_to_its_periodic_image_ang": 7.5, "atoms_from_its_middle_ang": ["Al -0.42 -1.64 -0.48", "Al -1.21 1.19 -0.48", "Al 1.63 0.45 -0.48", "Al 0.00 0.00 1.43"], "nearest_slab_atoms_ang": ["Ti 0.01 -2.98 -2.71", "Ti -2.59 1.48 -2.71", "Ti 2.58 1.50 -2.71", "Ti 0.00 0.00 -2.63", "Ti 2.53 -1.48 -2.58", "Ti 0.01 2.94 -2.58", "Ti -2.55 -1.45 -2.58"]}}, "lone_adatom": {"binding_against_the_free_atom_eV": {"PBEsol": 3.86, "r²SCAN+rVV10": 3.81, "RPBE": 3.23}, "in_PBEsol": {"each_atom's_nearest_in_the_slab_ang": ["Ti 2.64, Ti 2.65, Ti 2.65"], "heights_over_the_clean_slab's_highest_atom_but_H_ang": [2.01], "largest_move_of_a_slab_atom_but_H_ang": 0.04, "bader_charge_e": -0.49, "atoms'_Hirshfeld_moments_muB": [0.0], "moment_of_the_cell_muB": 5.2, "work_function_eV": 4.43}}, "free_atom's_unpaired_electrons": {"PBEsol": 1.0, "r²SCAN+rVV10": 1.0, "RPBE": 1.0}, "bulk_metal_cohesive_energy_eV": {"PBEsol": 3.81, "r²SCAN+rVV10": 3.74, "RPBE": 3.16}, "clean_slab_in_PBEsol": {"work_function_eV": 4.6}, "other_runs": "Those of the lone adatom, the clean slab and the other references are in this pair's record of two atoms, and each smaller cluster's in its own.", "notes_on_the_results": {"doubts": ["With 4 Al a learned potential gave a lower structure that came too near its periodic image, such as an endless chain, so a larger cell may hold a lower and longer shape.", "The program questioned the state or energy of the lone adatom in RPBE (unconfirmed_state) and the heaped cluster in PBEsol (unconfirmed_state).", "The clean slab is magnetic in PBEsol, r²SCAN+rVV10 and RPBE, which may be an artefact, and the energies there include whatever of that magnetism the metal quenches."]}, "run_times": ["relaxations with a learned potential, and not DFT, 4 runs (100 atoms): 1 to 16 s each on one shared H100.", "search for a cluster's structures on the learned potential PET-MAD-S v1.6.0 (100 atoms): 355 s on 8 vCPUs (AMD EPYC).", "search for a cluster's structures on the learned potential PET-OMat-S v1.0.0 (100 atoms): 411 s on 8 vCPUs (AMD EPYC).", "PBEsol points of a first look at a cluster, in the DFT code, 6 runs (100 atoms): 141 to 231 s each on 16 vCPUs (AMD EPYC, Intel Xeon).", "PBEsol points of a first look at a cluster (first steps chosen on PET-OMat-S v1.0.0, corrected to them), in the DFT code, 8 runs (100 atoms): 148 to 327 s each on 16 vCPUs (AMD EPYC, Intel Xeon).", "PBEsol points of a first look at a cluster (first steps chosen on PET-MAD-S v1.6.0, corrected to them), in the DFT code, 4 runs (100 atoms): 161 to 194 s each on 16 vCPUs (AMD EPYC, Intel Xeon).", "PBEsol points that relax a cluster (first steps chosen on PET-OMat-S v1.0.0, corrected to them), in the DFT code (100 atoms): 201 s on 16 vCPUs (AMD EPYC).", "PBEsol points that relax a cluster, in the DFT code, 2 runs (100 atoms): 67 to 73 s each on 16 vCPUs (AMD EPYC).", "PBEsol points that relax a cluster (first steps chosen on PET-MAD-S v1.6.0, corrected to them), in the DFT code (100 atoms): 274 s on 16 vCPUs (AMD EPYC).", "PBEsol points that relax a cluster, with the search for lower states, in the DFT code (100 atoms): 494 s on 32 vCPUs (Intel Xeon).", "PBEsol points that relax a cluster, with the search for lower states (first steps chosen on PET-MAD-S v1.6.0, corrected to them), in the DFT code (100 atoms): 428 s on 32 vCPUs (AMD EPYC).", "r²SCAN+rVV10 points that relax a cluster, with the search for lower states, in the DFT code (100 atoms): 791 s on 32 vCPUs (AMD EPYC).", "RPBE points that relax a cluster, with the search for lower states, in the DFT code (100 atoms): 471 s on 32 vCPUs (Intel Xeon).", "PBEsol single points of a cluster lifted off its slab, with the search for lower states, in the DFT code, 2 runs (4 atoms): 33 to 44 s each on 8 vCPUs (AMD EPYC).", "r²SCAN+rVV10 points that relax a cluster, with the search for lower states (first steps chosen on PET-MAD-S v1.6.0, corrected to them), in the DFT code (100 atoms): 1,271 s on 32 vCPUs (Intel Xeon).", "RPBE points that relax a cluster, with the search for lower states (first steps chosen on PET-MAD-S v1.6.0, corrected to them), in the DFT code (100 atoms): 1,201 s on 32 vCPUs (Intel Xeon)."]}